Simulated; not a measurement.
{"series": "Wet etching by NH₂O⁻, with 3 further water molecules: Si–SiH₃, with H or OH on the centre", "what_changes": "the number of OH groups on the centre", "about": "These values are gathered from the members' own records, and the series may have further members that aren't given here. A pair of members is compared in the methods that have both. The methods disagree on it if two put it in opposite orders, each by more than any stated margin, and it's otherwise too close to tell if one is within that margin. Signs are counted likewise. A percentage is null where the mean size is within the margin. Agreement between methods doesn't show that they're right.", "quantities": [{"quantity": "the free-energy barrier at 25 °C, in kJ/mol, as the largest rise from the separate reactants, their complex or an intermediate", "methods_and_checks": ["Each cluster is a free molecule, whose name gives the bond that breaks after a dash, or as atoms 1 and 2 of its SMILES, and one step's rate isn't a film's etch rate. The functionals' values are def2-TZVPD single points by PySCF 2.15.1, in SMD water unless another continuum is named, on B3LYP-D4's structures, which a learned potential proposed, and with B3LYP-D4's vibrations. Any CCSD(T) is Psi4 1.11's DLPNO, with MP2's correction to the basis limit and ωB97M-V's solvation. The separate reactants are the cluster alone, and the etchant with its waters, each at 1 mol/L but for water, which is pure. Every method's barrier is along the path whose top is the lowest found by ωB97M-V, though it may start from a minimum beside that path, and every method's highest free energy is on that same path, which needn't be the lowest by the other methods. These calculations missed their check against measurements. ωB97M-V's barriers are 13 kJ/mol (17%) off on average for molecules in water, and order 49 of 53 clearly different pairs rightly, but its differences are about as far off as the measured ones are large. Against films' etch rates it's 27 kJ/mol (30%) off for Si, Ge and their compounds, and 44 (54%) too low for metals' oxides. It orders only 24 of 35 clear pairs of films rightly, and wrongly makes nitride faster than silica in dilute HF, and Ge slower than Si in H₂O₂."], "members": [{"member": "SiH₃–SiH₃", "note": "Associative. Its record lists a doubt.", "ωB97M-V": 46.7, "PBE0-D3(BJ)": 58.6, "r²SCAN-D4": 58.4, "LC-ωPBE-D3(BJ)": 68.8, "CCSD(T)": 58.2, "ωB97M-V in C-PCM": 43.3}, {"member": "SiH₂(OH)–SiH₃", "note": "Associative.", "ωB97M-V": 27.2, "PBE0-D3(BJ)": 39.7, "r²SCAN-D4": 40.9, "LC-ωPBE-D3(BJ)": 44.5, "CCSD(T)": 32.7, "ωB97M-V in C-PCM": 30.3}, {"member": "SiH(OH)₂–SiH₃", "note": "Associative.", "ωB97M-V": 32.0, "PBE0-D3(BJ)": 41.6, "r²SCAN-D4": 41.7, "LC-ωPBE-D3(BJ)": 47.3, "CCSD(T)": 37.8, "ωB97M-V in C-PCM": 36.9}, {"member": "Si(OH)₃–SiH₃", "note": "Associative. Its record lists a doubt.", "ωB97M-V": 39.3, "PBE0-D3(BJ)": 54.2, "r²SCAN-D4": 54.7, "LC-ωPBE-D3(BJ)": 56.7, "CCSD(T)": 47.2, "ωB97M-V in C-PCM": 42.5}], "agreement": {"margin": 4.0, "all methods": {"on_each_member's_sign": {"agree": 4, "disagree": 0}, "on_each_pair's_order": {"agree": 4, "disagree": 0, "too_close_to_tell": 2}}, "PBE0-D3(BJ) against ωB97M-V": {"on_each_member's_sign": {"agree": 4, "disagree": 0}, "on_each_pair's_order": {"agree": 5, "disagree": 0, "too_close_to_tell": 1}, "mean_difference": 12.2, "mean_absolute_difference_as_percent_of_the_mean_size": 33.7, "mean_absolute_difference_in_changes_between_members_as_percent_of_their_mean_size": 25.1}, "r²SCAN-D4 against ωB97M-V": {"on_each_member's_sign": {"agree": 4, "disagree": 0}, "on_each_pair's_order": {"agree": 4, "disagree": 0, "too_close_to_tell": 2}, "mean_difference": 12.6, "mean_absolute_difference_as_percent_of_the_mean_size": 34.8, "mean_absolute_difference_in_changes_between_members_as_percent_of_their_mean_size": 29.0}, "LC-ωPBE-D3(BJ) against ωB97M-V": {"on_each_member's_sign": {"agree": 4, "disagree": 0}, "on_each_pair's_order": {"agree": 5, "disagree": 0, "too_close_to_tell": 1}, "mean_difference": 18.0, "mean_absolute_difference_as_percent_of_the_mean_size": 49.7, "mean_absolute_difference_in_changes_between_members_as_percent_of_their_mean_size": 31.2}, "CCSD(T) against ωB97M-V": {"on_each_member's_sign": {"agree": 4, "disagree": 0}, "on_each_pair's_order": {"agree": 6, "disagree": 0}, "mean_difference": 7.68, "mean_absolute_difference_as_percent_of_the_mean_size": 21.1, "mean_absolute_difference_in_changes_between_members_as_percent_of_their_mean_size": 30.5}, "ωB97M-V in C-PCM against ωB97M-V": {"on_each_member's_sign": {"agree": 4, "disagree": 0}, "on_each_pair's_order": {"agree": 5, "disagree": 0, "too_close_to_tell": 1}, "mean_difference": 1.95, "mean_absolute_difference_as_percent_of_the_mean_size": 10.1, "mean_absolute_difference_in_changes_between_members_as_percent_of_their_mean_size": 38.0}}}, {"quantity": "the path's highest free energy above the separate reactants at 25 °C, in kJ/mol", "methods_and_checks": ["Each cluster is a free molecule, whose name gives the bond that breaks after a dash, or as atoms 1 and 2 of its SMILES, and one step's rate isn't a film's etch rate. The functionals' values are def2-TZVPD single points by PySCF 2.15.1, in SMD water unless another continuum is named, on B3LYP-D4's structures, which a learned potential proposed, and with B3LYP-D4's vibrations. Any CCSD(T) is Psi4 1.11's DLPNO, with MP2's correction to the basis limit and ωB97M-V's solvation. The separate reactants are the cluster alone, and the etchant with its waters, each at 1 mol/L but for water, which is pure. Every method's barrier is along the path whose top is the lowest found by ωB97M-V, though it may start from a minimum beside that path, and every method's highest free energy is on that same path, which needn't be the lowest by the other methods. These calculations missed their check against measurements. ωB97M-V's barriers are 13 kJ/mol (17%) off on average for molecules in water, and order 49 of 53 clearly different pairs rightly, but its differences are about as far off as the measured ones are large. Against films' etch rates it's 27 kJ/mol (30%) off for Si, Ge and their compounds, and 44 (54%) too low for metals' oxides. It orders only 24 of 35 clear pairs of films rightly, and wrongly makes nitride faster than silica in dilute HF, and Ge slower than Si in H₂O₂."], "members": [{"member": "SiH₃–SiH₃", "ωB97M-V": 46.7, "PBE0-D3(BJ)": 58.6, "r²SCAN-D4": 58.4, "LC-ωPBE-D3(BJ)": 68.8, "CCSD(T)": 58.2, "ωB97M-V in C-PCM": 43.3}, {"member": "SiH₂(OH)–SiH₃", "ωB97M-V": 17.8, "PBE0-D3(BJ)": 26.9, "r²SCAN-D4": 26.7, "LC-ωPBE-D3(BJ)": 39.1, "CCSD(T)": 22.7, "ωB97M-V in C-PCM": 16.2}, {"member": "SiH(OH)₂–SiH₃", "ωB97M-V": 13.5, "PBE0-D3(BJ)": 17.5, "r²SCAN-D4": 16.2, "LC-ωPBE-D3(BJ)": 31.4, "CCSD(T)": 19.0, "ωB97M-V in C-PCM": 13.0}, {"member": "Si(OH)₃–SiH₃", "ωB97M-V": 16.6, "PBE0-D3(BJ)": 26.1, "r²SCAN-D4": 25.5, "LC-ωPBE-D3(BJ)": 36.1, "CCSD(T)": 25.2, "ωB97M-V in C-PCM": 12.1}], "agreement": {"margin": 4.0, "all methods": {"on_each_member's_sign": {"agree": 4, "disagree": 0}, "on_each_pair's_order": {"agree": 3, "disagree": 0, "too_close_to_tell": 3}}, "PBE0-D3(BJ) against ωB97M-V": {"on_each_member's_sign": {"agree": 4, "disagree": 0}, "on_each_pair's_order": {"agree": 4, "disagree": 0, "too_close_to_tell": 2}, "mean_difference": 8.62, "mean_absolute_difference_as_percent_of_the_mean_size": 36.5, "mean_absolute_difference_in_changes_between_members_as_percent_of_their_mean_size": 23.9}, "r²SCAN-D4 against ωB97M-V": {"on_each_member's_sign": {"agree": 4, "disagree": 0}, "on_each_pair's_order": {"agree": 4, "disagree": 0, "too_close_to_tell": 2}, "mean_difference": 8.05, "mean_absolute_difference_as_percent_of_the_mean_size": 34.0, "mean_absolute_difference_in_changes_between_members_as_percent_of_their_mean_size": 26.8}, "LC-ωPBE-D3(BJ) against ωB97M-V": {"on_each_member's_sign": {"agree": 4, "disagree": 0}, "on_each_pair's_order": {"agree": 4, "disagree": 0, "too_close_to_tell": 2}, "mean_difference": 20.2, "mean_absolute_difference_as_percent_of_the_mean_size": 85.4, "mean_absolute_difference_in_changes_between_members_as_percent_of_their_mean_size": 14.3}, "CCSD(T) against ωB97M-V": {"on_each_member's_sign": {"agree": 4, "disagree": 0}, "on_each_pair's_order": {"agree": 3, "disagree": 0, "too_close_to_tell": 3}, "mean_difference": 7.62, "mean_absolute_difference_as_percent_of_the_mean_size": 32.2, "mean_absolute_difference_in_changes_between_members_as_percent_of_their_mean_size": 22.7}, "ωB97M-V in C-PCM against ωB97M-V": {"on_each_member's_sign": {"agree": 4, "disagree": 0}, "on_each_pair's_order": {"agree": 3, "disagree": 0, "too_close_to_tell": 3}, "mean_difference": -2.5, "mean_absolute_difference_as_percent_of_the_mean_size": 10.6, "mean_absolute_difference_in_changes_between_members_as_percent_of_their_mean_size": 13.7}}}]}